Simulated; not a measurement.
{"material": "C222₁ BaNb₂O₆(010) on Pnma K₂SO₄(010)", "family": "junctions of semiconductors and insulators", "design": {"substrate": "K2SO4", "film": "BaNb2O6", "fit": 1}, "method": "One abrupt interface between two stoichiometric slabs in vacuum, at 0 K, with the film strained to the substrate. Indices are on the axes of each space group's standard setting. Each crystal was relaxed beforehand in r²SCAN+rVV10 in VASP. The learned potential PET-MAD ranked its faces and endings, and with D3 chose the arrangement, and but for magnetic metals and some other magnets set the film's thinning and inner displacements and each slab's far face, which DFT holds as they are. r²SCAN+rVV10 in our DFT code (PAW, 480 eV, dipole correction) relaxed up to 6 Å on each side of the interface, and the same atoms of each slab alone, for up to three pairs of endings. The values are those of the pair with the highest work of separation less the cost of its two cuts, which is the potential's less what the bare slabs gain in DFT. Band edges are those of the unstrained bulk crystals in HSE06, plus any spin–orbit shift from r²SCAN in VASP, lined up by the atoms' potentials in each slab's middle, and followed to the interface along any field there.", "check_against_measurements": {"summary": "The valence offsets were compared with published measurements on 103 pairs, whatever face was measured, and the conduction offsets on 40, many of them derived from measured gaps. They were 0.91 and 0.93 eV off (root mean square). Half of the valence offsets were within 0.38 eV, but 19 missed by over 1 eV, and the worst by 3.9 eV. Sorted afterwards, those with a face that is said to be made neutral by a partly filled plane, or with a warning of a field, did no better than predicting no change, and those with a gap of over 6 eV were about 1.2 eV off. The work and the dipole are unchecked. About a fifth of the library was added after this comparison: most of its magnets, ordered alloys and semimetals, every crystal of over 24 atoms, and those with Pr, Nd or a noble gas.", "properties": {"valence offset": {"bar": "missed, with a mean error in a change of 0.92 eV, against a bar of 0.35 and 1.76 for predicting no change", "least_change_taken_as_resolved": "0.95 eV"}, "conduction offset": {"bar": "missed, with a mean error in a change of 0.70 eV, against a bar of 0.35 and 1.42 for predicting no change", "least_change_taken_as_resolved": "0.95 eV"}}}, "warnings": ["Only those faces of K₂SO₄ that have small cells were tried, so it may have one of lower energy.", "Only those faces of BaNb₂O₆ that have small cells were tried, so it may have one of lower energy.", "Nothing tests how far the two crystals would react in time, or whether this interface could be grown. Other faces, endings or oxygen contents can give very different values."], "caution": "Some of these results are doubtful; see the notes after them.", "substrate": {"formula": "K2SO4", "space_group": "Pnma", "lattice_lengths_A": [7.375, 5.676, 9.922], "face": "(010)", "cells_in_the_ending": 1, "outer_planes_before_relaxing": "O₂, K₄S₂O₄ at 1.2 Å, O₂ at 2.4 Å, O₂ at 2.8 Å", "on_the_relaxed_bare_face": "each element's outermost atom lies at a depth of 0.0 Å for O, 1.0 Å for K and 1.2 Å for S", "hse06_gap_eV": 7.58, "r2scan_rvv10_gap_without_spin_orbit_coupling_eV": 6.41, "spin_orbit_coupling_included": false, "bare_ionisation_energy_eV": 7.56, "bare_electron_affinity_eV": -0.02}, "film": {"formula": "BaNb2O6", "space_group": "C222_1", "lattice_lengths_A": [7.748, 12.237, 10.291], "face": "(010)", "cells_in_the_ending": 1, "outer_planes_before_relaxing": "O₂, BaO₂ at 0.9 Å, BaNb₄O₂ at 1.6 Å, O₂ at 2.0 Å (the cut goes through a plane of O₄, and leaves it partly filled, with O₂)", "on_the_relaxed_bare_face": "each element's outermost atom lies at a depth of 0.0 Å for O, 1.0 Å for Ba and 1.4 Å for Nb", "note": "The lattice lengths are the unstrained crystal's, and the bare levels the strained film's.", "hse06_gap_eV": 4.34, "r2scan_rvv10_gap_without_spin_orbit_coupling_eV": 3.36, "spin_orbit_coupling_included": true, "bare_ionisation_energy_eV": 7.99, "bare_electron_affinity_eV": 3.65}, "fit": "1 cell of BaNb₂O₆(010) on 1 of K₂SO₄(010), with [100] along [100], in 73.2 Å² and 206 atoms; the film is strained by −3.6% and −4.8% in the plane and +2.4% along its normal", "values": {"valence_offset_eV": 0.15, "conduction_offset_eV": -3.09, "work_of_separation_J_per_m2": 0.85, "shortest_distance_across_A": 2.44, "interface_dipole_eV": 0.58, "alignment": "between types I and II, as the two valence edges are nearly level"}, "standard_errors": {}, "definitions": {"valence_offset_eV": "The film's valence edge less the substrate's.", "conduction_offset_eV": "The film's conduction edge less the substrate's.", "work_of_separation_J_per_m2": "The energy to part the interface into two relaxed slabs, with the film still strained.", "shortest_distance_across_A": "The shortest distance between an atom of the substrate and one of the film.", "interface_dipole_eV": "How far joining raises the film's levels against the substrate's, from where a common vacuum level puts them."}, "search": ["the learned potential PET-MAD, with D3's dispersion, relaxed 32 placings, and has a work of separation of 0.88 J/m² for this one", "K₂SO₄ ends, before relaxing and in one cell of its face, in O₂, K₄S₂O₄ at 1.2 Å, O₂ at 2.4 Å, O₂ at 2.8 Å", "BaNb₂O₆ ends, before relaxing and in one cell of its face, in O₂, BaO₂ at 0.9 Å, BaNb₄O₂ at 1.6 Å, O₂ at 2.0 Å (the cut goes through a plane of O₄, and leaves it partly filled, with O₂)", "BaNb₂O₆ is chiral, and the search may have laid it in either hand"], "other_endings": [], "bonding": "shortest distance across 2.44 Å (O–K, the film's atom first); contacts within 1.17 times their covalent radii and 0.7 Å of both atoms' shortest: O–K 8.2 per nm² at 2.44–2.99 Å, Ba–O 6.8 per nm² at 2.73–3.25 Å, Nb–K 1.4 per nm² at 3.59 Å", "structure": {"cell_A": [[7.375, 0.0, 0.0], [0.0, 9.922, 0.0], [0.0, 0.0, 53.76]], "symbols": "O O K K K K S S O O O O O O O O K K K K S S O O O O O O O O K K K K S S O O O O O O O O K K K K S S O O O O O O O O K K K K S S O O O O O O O O K K K K S S O O O O O O O O K K K K S S O O O O O O O O Ba O O O O Ba Nb Nb Nb Nb O O O O O O O O O O O O Nb Nb Nb Nb Ba O O O O Ba O O O O Ba O O O O Ba Nb Nb Nb Nb O O O O O O O O O O O O Nb Nb Nb Nb Ba O O O O Ba O O O O Ba O O O O Ba Nb Nb Nb Nb O O O O O O O O O O O O Nb Nb Nb Nb Ba O O O O Ba O O", "substrate_atoms": 98, "positions_from_the_learned_potential_A": [[6.07, 3.62, 7.36], [2.38, 1.35, 7.36], [3.6, 6.93, 8.69], [7.28, 7.96, 8.69], [1.3, 3.71, 8.37], [4.98, 1.24, 8.36], [1.79, 0.66, 8.52], [5.48, 4.3, 8.52], [2.24, 9.16, 8.57], [5.93, 5.72, 8.57], [0.31, 0.71, 8.49], [4.0, 4.25, 8.49], [2.26, 1.34, 9.77], [5.95, 3.62, 9.77], [5.1, 8.53, 10.11], [1.42, 6.36, 10.11], [3.81, 2.97, 11.36], [0.12, 2.0, 11.36], [6.14, 5.85, 11.41], [2.45, 9.03, 11.41], [5.65, 9.16, 11.35], [1.96, 5.72, 11.35], [5.21, 0.65, 11.39], [1.52, 4.31, 11.38], [7.12, 9.06, 11.34], [3.44, 5.82, 11.34], [1.42, 6.43, 12.54], [5.1, 8.45, 12.54], [5.93, 3.48, 13.02], [2.24, 1.48, 13.02], [3.6, 6.96, 14.23], [7.29, 7.92, 14.23], [1.25, 4.07, 14.23], [4.94, 0.9, 14.23], [1.72, 0.79, 14.23], [5.41, 4.17, 14.23], [2.21, 9.32, 14.23], [5.9, 5.57, 14.23], [0.25, 0.83, 14.23], [3.93, 4.13, 14.23], [2.24, 1.48, 15.43], [5.93, 3.48, 15.43], [5.14, 8.44, 15.86], [1.45, 6.44, 15.86], [3.78, 2.96, 17.06], [0.09, 2.0, 17.06], [6.12, 5.86, 17.06], [2.44, 9.03, 17.06], [5.66, 9.13, 17.06], [1.97, 5.76, 17.06], [5.17, 0.61, 17.06], [1.48, 4.35, 17.06], [7.13, 9.09, 17.06], [3.44, 5.79, 17.06], [1.45, 6.44, 18.27], [5.14, 8.44, 18.27], [5.93, 3.48, 18.69], [2.24, 1.48, 18.69], [3.6, 6.96, 19.9], [7.29, 7.92, 19.9], [1.25, 4.07, 19.9], [4.94, 0.9, 19.9], [1.72, 0.79, 19.9], [5.41, 4.17, 19.9], [2.21, 9.32, 19.9], [5.9, 5.57, 19.9], [0.25, 0.83, 19.9], [3.93, 4.13, 19.9], [2.24, 1.48, 21.11], [5.93, 3.48, 21.11], [5.08, 8.34, 21.58], [1.49, 6.53, 21.61], [3.77, 3.0, 22.71], [0.1, 1.94, 22.7], [6.14, 5.91, 22.79], [2.42, 9.0, 22.83], [5.66, 9.09, 22.72], [1.99, 5.78, 22.78], [5.16, 0.57, 22.64], [1.45, 4.39, 22.69], [7.13, 9.06, 22.64], [3.47, 5.76, 22.78], [1.49, 6.41, 24.03], [5.2, 8.49, 24.0], [5.95, 3.57, 24.39], [2.22, 1.49, 24.49], [3.51, 7.02, 25.96], [7.29, 7.87, 26.1], [1.17, 3.9, 25.31], [4.92, 1.04, 25.23], [1.6, 0.78, 25.65], [5.42, 4.21, 25.62], [2.22, 9.36, 25.76], [5.79, 5.64, 25.61], [0.15, 0.66, 25.41], [3.95, 4.03, 25.66], [1.83, 1.58, 26.89], [6.0, 3.54, 26.81], [5.64, 9.89, 46.4], [1.56, 6.14, 46.4], [7.29, 8.01, 45.36], [5.11, 2.93, 45.25], [2.08, 3.18, 45.25], [3.45, 0.72, 45.04], [3.75, 5.39, 45.04], [3.6, 8.01, 44.52], [5.32, 4.59, 44.39], [1.87, 1.51, 44.39], [5.5, 1.03, 44.98], [1.7, 5.08, 44.99], [7.15, 4.73, 44.91], [0.05, 1.38, 44.91], [5.74, 6.59, 43.71], [1.45, 9.44, 43.71], [5.74, 9.38, 43.78], [1.46, 6.64, 43.78], [5.19, 4.33, 42.58], [2.01, 1.78, 42.58], [5.19, 1.71, 42.68], [2.0, 4.4, 42.68], [3.59, 9.34, 42.07], [3.61, 6.69, 42.07], [5.53, 6.39, 41.79], [1.66, 9.64, 41.79], [5.4, 0.05, 41.89], [1.8, 6.06, 41.9], [7.29, 3.05, 41.4], [7.29, 5.69, 41.5], [7.28, 0.42, 41.5], [5.82, 8.06, 41.03], [1.38, 7.97, 41.03], [3.6, 3.06, 40.86], [2.23, 0.58, 40.06], [4.97, 5.53, 40.06], [4.98, 0.58, 40.06], [2.22, 5.53, 40.06], [3.6, 8.02, 39.21], [1.39, 3.06, 39.07], [5.81, 3.05, 39.08], [7.3, 0.75, 38.6], [7.28, 5.36, 38.6], [7.29, 8.01, 38.43], [1.74, 4.82, 38.28], [5.46, 1.29, 38.28], [1.74, 1.29, 38.29], [5.45, 4.81, 38.29], [3.59, 4.34, 38.04], [3.61, 1.77, 38.04], [2.06, 6.63, 37.48], [5.14, 9.4, 37.48], [2.08, 9.4, 37.48], [5.11, 6.63, 37.48], [1.42, 4.44, 36.36], [5.78, 1.67, 36.36], [1.45, 1.68, 36.36], [5.75, 4.43, 36.36], [7.3, 9.3, 35.81], [7.28, 6.73, 35.82], [1.76, 6.25, 35.55], [5.44, 9.78, 35.55], [1.78, 9.78, 35.55], [5.43, 6.25, 35.55], [3.6, 3.05, 35.41], [3.59, 5.71, 35.25], [3.61, 0.4, 35.25], [2.12, 8.02, 34.77], [5.08, 8.01, 34.77], [7.29, 3.05, 34.62], [5.92, 0.58, 33.79], [1.28, 5.53, 33.79], [1.29, 0.58, 33.79], [5.91, 5.53, 33.79], [7.25, 7.95, 33.03], [5.06, 2.99, 32.86], [2.13, 3.08, 32.77], [3.59, 0.72, 32.32], [3.57, 5.35, 32.37], [3.58, 8.02, 32.39], [5.32, 4.66, 32.08], [1.82, 1.39, 32.07], [5.49, 1.12, 31.95], [1.69, 4.97, 31.92], [7.26, 4.4, 31.8], [7.3, 1.77, 31.74], [5.63, 6.7, 31.25], [1.34, 9.27, 31.34], [5.76, 9.33, 31.28], [1.54, 6.64, 31.1], [5.14, 4.4, 30.18], [2.07, 1.46, 30.07], [5.12, 1.62, 30.09], [2.04, 4.35, 30.06], [3.54, 9.12, 29.64], [3.75, 6.16, 28.78], [5.53, 6.32, 29.46], [1.62, 9.5, 29.56], [5.3, 9.77, 29.09], [1.79, 6.01, 28.92], [7.3, 2.92, 29.17], [7.16, 5.61, 28.91], [7.3, 0.22, 28.93], [5.78, 7.95, 28.49], [1.46, 7.87, 28.49], [3.62, 3.03, 28.34], [4.77, 0.69, 27.63], [1.81, 5.1, 27.38]], "relaxed_positions_A": [[6.07, 3.62, 7.36], [2.38, 1.35, 7.36], [3.6, 6.93, 8.69], [7.28, 7.96, 8.69], [1.3, 3.71, 8.37], [4.98, 1.24, 8.36], [1.79, 0.66, 8.52], [5.48, 4.3, 8.52], [2.24, 9.16, 8.57], [5.93, 5.72, 8.57], [0.31, 0.71, 8.49], [4.0, 4.25, 8.49], [2.26, 1.34, 9.77], [5.95, 3.62, 9.77], [5.1, 8.53, 10.11], [1.42, 6.36, 10.11], [3.81, 2.97, 11.36], [0.12, 2.0, 11.36], [6.14, 5.85, 11.41], [2.45, 9.03, 11.41], [5.65, 9.16, 11.35], [1.96, 5.72, 11.35], [5.21, 0.65, 11.39], [1.52, 4.31, 11.38], [7.12, 9.06, 11.34], [3.44, 5.82, 11.34], [1.42, 6.43, 12.54], [5.1, 8.45, 12.54], [5.93, 3.48, 13.02], [2.24, 1.48, 13.02], [3.6, 6.96, 14.23], [7.29, 7.92, 14.23], [1.25, 4.07, 14.23], [4.94, 0.9, 14.23], [1.72, 0.79, 14.23], [5.41, 4.17, 14.23], [2.21, 9.32, 14.23], [5.9, 5.57, 14.23], [0.25, 0.83, 14.23], [3.93, 4.13, 14.23], [2.24, 1.48, 15.43], [5.93, 3.48, 15.43], [5.14, 8.44, 15.86], [1.45, 6.44, 15.86], [3.78, 2.96, 17.06], [0.09, 2.0, 17.06], [6.12, 5.86, 17.06], [2.44, 9.03, 17.06], [5.66, 9.13, 17.06], [1.97, 5.76, 17.06], [5.17, 0.61, 17.06], [1.48, 4.35, 17.06], [7.13, 9.09, 17.06], [3.44, 5.79, 17.06], [1.45, 6.44, 18.27], [5.14, 8.44, 18.27], [5.93, 3.48, 18.69], [2.24, 1.48, 18.69], [3.6, 6.96, 19.9], [7.29, 7.92, 19.9], [1.25, 4.07, 19.9], [4.94, 0.9, 19.9], [1.72, 0.79, 19.9], [5.41, 4.17, 19.9], [2.21, 9.32, 19.9], [5.9, 5.57, 19.9], [0.25, 0.83, 19.9], [3.93, 4.13, 19.9], [2.24, 1.48, 21.11], [5.93, 3.48, 21.11], [5.08, 8.33, 21.59], [1.49, 6.53, 21.61], [3.77, 2.99, 22.7], [0.09, 1.95, 22.7], [6.14, 5.91, 22.78], [2.42, 9.01, 22.82], [5.66, 9.09, 22.73], [1.99, 5.78, 22.78], [5.16, 0.57, 22.64], [1.46, 4.38, 22.7], [7.13, 9.07, 22.64], [3.46, 5.76, 22.79], [1.48, 6.41, 24.03], [5.2, 8.49, 24.01], [5.94, 3.56, 24.38], [2.22, 1.5, 24.5], [3.51, 7.02, 25.92], [7.27, 7.87, 26.09], [1.17, 3.9, 25.3], [4.91, 1.04, 25.22], [1.59, 0.78, 25.65], [5.41, 4.21, 25.61], [2.22, 9.37, 25.76], [5.79, 5.64, 25.61], [0.15, 0.66, 25.41], [3.94, 4.05, 25.66], [1.83, 1.57, 26.9], [5.99, 3.53, 26.81], [5.64, 9.89, 46.4], [1.56, 6.15, 46.4], [7.29, 8.02, 45.36], [5.11, 2.93, 45.26], [2.09, 3.18, 45.26], [3.45, 0.72, 45.05], [3.75, 5.39, 45.04], [3.6, 8.01, 44.53], [5.32, 4.6, 44.4], [1.88, 1.51, 44.4], [5.5, 1.04, 44.99], [1.7, 5.08, 44.99], [7.15, 4.73, 44.92], [0.05, 1.39, 44.91], [5.74, 6.59, 43.71], [1.46, 9.44, 43.71], [5.74, 9.38, 43.78], [1.46, 6.65, 43.79], [5.19, 4.33, 42.58], [2.01, 1.78, 42.58], [5.2, 1.71, 42.69], [2.01, 4.4, 42.68], [3.59, 9.34, 42.07], [3.61, 6.69, 42.08], [5.54, 6.39, 41.79], [1.66, 9.64, 41.79], [5.4, 0.05, 41.9], [1.8, 6.06, 41.9], [7.29, 3.05, 41.4], [7.29, 5.69, 41.51], [7.28, 0.42, 41.5], [5.83, 8.06, 41.04], [1.38, 7.98, 41.03], [3.6, 3.06, 40.86], [2.23, 0.58, 40.06], [4.97, 5.53, 40.06], [4.98, 0.58, 40.06], [2.22, 5.53, 40.06], [3.6, 8.02, 39.22], [1.39, 3.06, 39.08], [5.81, 3.05, 39.08], [7.3, 0.75, 38.61], [7.28, 5.36, 38.61], [7.29, 8.02, 38.44], [1.74, 4.82, 38.29], [5.46, 1.29, 38.29], [1.74, 1.29, 38.29], [5.46, 4.81, 38.29], [3.59, 4.34, 38.04], [3.61, 1.77, 38.04], [2.07, 6.63, 37.49], [5.14, 9.4, 37.49], [2.08, 9.4, 37.49], [5.11, 6.63, 37.49], [1.42, 4.44, 36.37], [5.78, 1.67, 36.37], [1.45, 1.68, 36.36], [5.75, 4.43, 36.37], [7.3, 9.31, 35.82], [7.28, 6.73, 35.82], [1.76, 6.25, 35.55], [5.44, 9.78, 35.55], [1.78, 9.78, 35.56], [5.43, 6.25, 35.56], [3.6, 3.06, 35.41], [3.59, 5.71, 35.26], [3.61, 0.4, 35.26], [2.12, 8.02, 34.77], [5.08, 8.02, 34.77], [7.29, 3.05, 34.62], [5.92, 0.58, 33.8], [1.28, 5.53, 33.8], [1.29, 0.58, 33.8], [5.91, 5.53, 33.8], [7.25, 7.95, 33.03], [5.06, 3.0, 32.85], [2.13, 3.08, 32.76], [3.59, 0.73, 32.32], [3.57, 5.36, 32.36], [3.58, 8.02, 32.37], [5.33, 4.67, 32.08], [1.82, 1.39, 32.07], [5.49, 1.12, 31.95], [1.69, 4.97, 31.92], [7.26, 4.39, 31.8], [7.3, 1.77, 31.74], [5.64, 6.7, 31.25], [1.35, 9.27, 31.33], [5.76, 9.33, 31.28], [1.52, 6.65, 31.11], [5.14, 4.4, 30.17], [2.08, 1.47, 30.06], [5.12, 1.62, 30.09], [2.04, 4.35, 30.06], [3.54, 9.11, 29.65], [3.76, 6.16, 28.78], [5.54, 6.32, 29.45], [1.63, 9.51, 29.55], [5.31, 9.77, 29.1], [1.79, 6.0, 28.91], [7.3, 2.92, 29.17], [7.16, 5.6, 28.9], [7.3, 0.22, 28.94], [5.79, 7.95, 28.5], [1.46, 7.87, 28.49], [3.63, 3.04, 28.34], [4.76, 0.67, 27.63], [1.81, 5.12, 27.36]], "largest_force_eV_per_A": 0.07}, "notes_on_the_results": {"warnings": ["The slab of BaNb₂O₆ carries a field, by which its levels are put 0.22 eV lower at the interface than in its middle. The values are less sure for that.", "In the slab of BaNb₂O₆, the elements' potentials have shifted from the bulk's by amounts that differ by 0.44 eV, and their mean places its edges.", "BaNb₂O₆'s bare levels, and so the dipole, are those of its partly filled plane, and may be far from a real surface's. So may the line-up, where the crystals hardly bond."]}, "run_times": ["structure search with the learned potential PET-MAD and D3 (206 atoms): 674 s on 16 vCPUs (AMD EPYC).", "r²SCAN+rVV10 potentials and edges of a bulk crystal in our DFT code, 2 runs (28 to 36 atoms): 11 to 14 s each on 16 vCPUs (AMD EPYC).", "HSE06 band edges of a bulk crystal in our DFT code, 2 runs (28 to 36 atoms): 6 to 18 s each on 60 vCPUs (AMD EPYC).", "r²SCAN+rVV10 relaxation of a slab in our DFT code, 3 runs (98 to 206 atoms): 135 to 705 s each on 16 vCPUs (Intel Xeon).", "r²SCAN+rVV10 single point of a slab in our DFT code, 3 runs (98 to 206 atoms): 40 to 435 s each on 16 vCPUs (Intel Xeon)."]}